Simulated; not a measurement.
{"title": "Sc dissolved in Ta₄N₅", "series": ["Guests in Ta₄N₅, between the sites", "Guests in Ta₄N₅, on the Ta site", "Sc in conducting nitrides, between the sites", "Sc in conducting nitrides, on a metal's site"], "method": "Plane-wave PAW DFT in our DFT code, in a neutral periodic cell of the ideal crystal, of fixed size, at 0 K, with no zero-point energy or spin–orbit coupling. The learned potentials PET-MAD-S 1.6 and PET-OMat-S 1.0 proposed starting structures, and give none of the values. r²SCAN relaxed them with quicker settings: a 2×2×2 k-mesh, a smearing of 0.2 eV, coarser grids, larger cores for a host's late metals, and plane waves that fade out around 390 eV. r²SCAN's energies are single points at those structures, on a 5×5×5 mesh (interpolated from a coarser one) with that cutoff at 510 eV and a search for lower electronic and magnetic states, and are extrapolated from a smearing of 0.1 eV to none. PBEsol, RPBE and optB86b-vdW gave single points on the coarse mesh, with spin only where r²SCAN has moments and with those structures stretched to each one's own lattice, and take r²SCAN's correction for the mesh. Tantalum has 13 valence electrons.", "definitions": "A solution energy is that of putting one guest atom in the crystal, and is positive where that costs energy. The guest comes from hexagonal close-packed Sc. A removed host atom goes to a reservoir at either of two limits. Each is where the host meets that pure element (body-centred cubic Ta; N₂ gas) or, if that comes first, where the other element's vacancies cost nothing. Each method has its own limits, which are named as in r²SCAN. These are outer bounds, which ignore antisites, the host's other compounds and any that the guest would form. A relaxation volume is by how much the defect would swell the crystal at a fixed shape (which the bulk modulus also assumes), from the cell's pressure. The strain energy is roughly what that swelling would take off the solution energy, and hasn't been taken off. A route's highest saddle includes the making of any vacancy, and so is its activation energy in equilibrium, along its easiest direction. Routes and sites that aren't listed aren't compared, and may be lower.", "known_errors": "These solution energies haven't been checked against measurements. Interstitials' barriers in compounds haven't been checked against measurements. In tests, a final mesh 1.6 times as dense moved 9 solution energies by 0.03 eV on average (0.9% of their size, and 0.06 eV at most). Cells of twice the size moved 15 solution energies by 0.05 eV on average (1.4% of their size, and 0.19 eV at most). VASP in our DFT code's place moved 9 solution energies by 0.01 eV on average (0.3% of their size, and 0.03 eV at most).", "doubts": ["Some of these results are doubtful; see the notes after them."], "host": {"name": "Ta₄N₅", "structure": "rock salt with ordered vacancies on a fifth of the metal sites", "space_group": "I4/m (87)", "r²SCAN lattice constants, Å": [6.864, 6.864, 4.267], "r²SCAN bulk modulus, GPa": 311, "supercell": "135 sites, at least 12.6 Å from their images", "formation energy, eV per atom": {"r²SCAN": -1.26, "PBEsol": -1.26, "RPBE": -0.89, "optB86b-vdW": -1.26}, "r²SCAN mean Bader charges, e": {"Ta": 2.19, "N": -1.75}, "r²SCAN chemical potentials, in eV from the pure elements'": {"Ta-rich": {"Ta": 0.0, "N": -2.27}, "N-rich (where Ta vacancies cost nothing)": {"Ta": -1.96, "N": -0.7}}}, "sites": {"on the Ta site": {"solution energy, eV": {"against pure Ta": {"r²SCAN": -2.1, "PBEsol": -1.58, "RPBE": -1.73, "optB86b-vdW": -1.78}, "Ta-rich": {"r²SCAN": -2.1, "PBEsol": -1.58, "RPBE": -1.73, "optB86b-vdW": -1.78}, "N-rich (where Ta vacancies cost nothing)": {"r²SCAN": -4.06, "PBEsol": -4.42, "RPBE": -3.5, "optB86b-vdW": -4.33}}, "agreement": "r²SCAN, PBEsol, RPBE and optB86b-vdW put its value against pure Ta from -2.10 to -1.58 eV, a spread of 25% of r²SCAN's value.", "in r²SCAN": {"guest's nearest atoms' distances, Å": {"N": [2.14, 2.16, 2.16, 2.18, 2.2, 2.22]}, "guest's Bader charge, e": 1.81, "guest's Bader volume, Å³": 8.1, "guest's moment, μB": 0.0, "relaxation volume, Å³": 1.9, "those distances in the perfect crystal, Å": {"N": [2.07, 2.14, 2.14, 2.17, 2.2, 2.21]}, "guest's distance from the site, Å": 0.09, "largest move of a host atom, Å": 0.1, "strain energy of the fixed cell, eV": 0.0, "atoms around the guest (x y z from it, Å)": "N 0.72 2.01 0.00; N 0.09 -0.12 -2.15; N 0.09 -0.12 2.15; N -2.04 0.76 0.00; N -0.56 -2.12 0.00; N 2.09 -0.75 0.00; Ta 2.63 1.38 0.00; Ta -1.98 0.54 -2.16; Ta -1.98 0.54 2.16; Ta -1.14 2.77 0.00; Ta 2.22 -0.68 2.09; Ta 2.22 -0.68 -2.09; Ta -0.74 -2.13 -2.16; Ta -0.74 -2.13 2.17; Ta 1.48 -2.87 0.00"}}, "added, as an interstitial": {"solution energy, eV": {"r²SCAN": -1.65, "PBEsol": -1.91, "RPBE": -1.17, "optB86b-vdW": -1.87}, "agreement": "r²SCAN, PBEsol, RPBE and optB86b-vdW put it from -1.91 to -1.17 eV, a spread of 45% of r²SCAN's value.", "in r²SCAN": {"form": "The guest lies off the sites, 2.13 Å from the nearest.", "guest's nearest atoms' distances, Å": {"N": [2.18, 2.18, 2.18, 2.18, 2.21, 2.21]}, "guest's Bader charge, e": 1.71, "guest's Bader volume, Å³": 8.1, "guest's moment, μB": 0.0, "relaxation volume, Å³": 7.4, "atoms around the guest (x y z from it, Å)": "N -0.63 -2.09 0.00; N -2.09 0.63 0.00; N 2.09 -0.63 0.00; N 0.63 2.09 0.00; N 0.00 0.00 -2.21; N 0.00 0.00 2.21; Ta -0.76 -1.97 -2.21; Ta -0.76 -1.97 2.21; Ta 1.97 -0.76 2.21; Ta -1.97 0.77 -2.21; Ta -1.97 0.76 2.21; Ta 0.76 1.97 -2.22; Ta 0.76 1.97 2.22; Ta 1.97 -0.76 -2.22; Ta -2.79 -1.54 0.00; Ta -1.54 2.79 0.00; Ta 2.79 1.54 0.00; Ta 1.54 -2.79 0.00", "strain energy of the fixed cell, eV": 0.04}}}, "compared": {"Ta-rich": {"lowest of these sites": {"r²SCAN": "Ta site", "PBEsol": "interstitial", "RPBE": "Ta site", "optB86b-vdW": "interstitial"}, "each route's highest saddle over the guest on its lowest site, eV": {"as an interstitial": {"r²SCAN": 5.49, "PBEsol": 5.64, "RPBE": 5.48, "optB86b-vdW": 5.37}}}, "N-rich (where Ta vacancies cost nothing)": {"lowest of these sites": {"r²SCAN": "Ta site", "PBEsol": "Ta site", "RPBE": "Ta site", "optB86b-vdW": "Ta site"}, "each route's highest saddle over the guest on its lowest site, eV": {"as an interstitial": {"r²SCAN": 7.45, "PBEsol": 8.15, "RPBE": 7.24, "optB86b-vdW": 7.83}}}}, "notes_on_the_results": {"doubts": ["The route as an interstitial has doubts, which its own record lists."]}, "run_times": ["r²SCAN relaxation of the perfect supercell, in our DFT code (135 atoms): 188 s on 16 vCPUs (AMD EPYC).", "r²SCAN single points at the full cutoff, on the fine mesh with a search for lower electronic states, and on the coarse mesh, in our DFT code (135 atoms): 647 s on 16 vCPUs (AMD EPYC).", "single points in PBEsol, RPBE, optB86b-vdW, in our DFT code (135 atoms): 196 s on 8 vCPUs (AMD EPYC).", "relaxations of a reference crystal or molecule in each functional, in our DFT code, 8 runs (1 to 9 atoms): 5 to 170 s each on 8 vCPUs (AMD EPYC).", "a search for single sites' forms with the learned potential PET-MAD-S 1.6, which only proposes structures (135 atoms): 107 s on 4 vCPUs (AMD EPYC).", "r²SCAN relaxations of one site, in our DFT code (135 atoms): 213 s on 8 vCPUs (Intel Xeon 6975P-C).", "r²SCAN single points at the full cutoff, on the fine mesh with a search for lower electronic states, and on the coarse mesh, in our DFT code, 6 runs (135 to 136 atoms): 35 to 78 s each on one H100.", "single points in PBEsol, RPBE, optB86b-vdW, in our DFT code, 2 runs (135 to 136 atoms): 13 to 30 s each on one H100.", "a search for forms and paths with the learned potential PET-MAD-S 1.6, which only proposes structures, 2 runs (136 atoms): 1,831 to 2,895 s each on 8 vCPUs (AMD EPYC, Intel Xeon).", "a stretch of the search for the lowest path, which is many r²SCAN relaxations and elastic bands, in our DFT code, 3 runs (136 atoms): 449 to 705 s each on one H100.", "a search for forms and paths with the learned potential PET-OMat-S 1.0, which only proposes structures (136 atoms): 1,736 s on 8 vCPUs (AMD EPYC)."]}